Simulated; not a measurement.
{"formula": "EuGa2Br8", "space_group": "C2/m", "property": "magnetic ground state among collinear orders", "method": {"name": "r²SCAN+rVV10", "program": "dft", "known_error": "On compounds whose moments are Eu's in our tests, it told rightly whether a magnet has a net moment or is an antiferromagnet in 40 of 65, gave a net moment to 25 of the 51 antiferromagnets, and gave moments to all 6 that have no magnetic order. Its competing phases and elements may have used any of our builds. Put on one zero, their energies agreed within 0.13 meV per atom in nine of ten, but about one magnetic run in fifty ended in another state."}, "notes": ["The moments are spins alone, and a site's is that within a sphere whose radius is about 0.4 of its atom's shortest bond.", "r²SCAN can make the volume of a compound of divalent Eu 5% too small.", "r²SCAN puts europium's filled 4f states too high, so the real gap may be much wider than r²SCAN's."], "caution": "Some of these results are doubtful; see the notes after them.", "structure": {"cell": {"a": 13.364, "b": 8.057, "c": 7.052, "beta": 102.78}, "sites": [["Eu", "2a", 0, 0, 0], ["Ga", "4i", 0.1999, 0, 0.6737], ["Br", "4i", 0.1821, 0, 0.3325], ["Br", "4i", 0.3748, 0, 0.7937], ["Br", "8j", 0.1125, 0.2287, 0.768]], "relaxed_in": "r²SCAN+rVV10", "starting_structure": "a guess, made by putting other elements into another crystal's structure, and relaxing or resizing it with learned potentials"}, "values": {"magnetic_order": "ferromagnetic", "kind_of_order_is_decided_in_this_method": false, "net_moment_μB_per_formula_unit": 7.0, "magnetisation_T": 0.22, "site_moments_μB": {"Eu": 6.89}, "list_of_orders": [{"order": "parallel spins", "energy_meV_per_magnetic_atom": 0}, {"order": "spins opposed in none of the Eu–Eu pairs at 7.05 Å and half at 7.80 Å", "energy_meV_per_magnetic_atom": 0.0}, {"order": "spins opposed in none of the Eu–Eu pairs at 7.05 Å and all at 7.80 Å", "energy_meV_per_magnetic_atom": 0.1}, {"order": "spins opposed in all of the Eu–Eu pairs at 7.05 Å and all at 7.80 Å", "energy_meV_per_magnetic_atom": 0.4}]}, "ground_state": {"method": "r²SCAN+rVV10", "program": "dft", "energy_above_hull_meV_per_atom": 8}, "notes_on_the_results": {"notes": ["By their coarse meshes of k-points, the list's energies can be several meV off.", "The crystal's relaxation moved far from the starting structure.", "The magnetic order is undecided, since the lowest states are too close to rank with confidence. One of them has opposed spins and no net moment, and the values are for another. The spins lie 7.1 Å or more apart and hardly couple, so they would be paramagnetic at all but the lowest temperatures.", "This is the lowest state found from ten collinear starts. The list's distances and energies, per Eu, are from rougher runs with fewer k-points, on the structure relaxed from parallel spins. With the full k-points, and relaxed only where that promised a gain, the best other state lies within 0.1 meV per Eu of it. The list leaves out further states, from +0.4 up."]}}